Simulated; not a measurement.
{"subject": "a clean grain boundary", "material": "CoSi2 (fluorite)", "boundary": "Σ3 (112)[1-10] symmetric tilt boundary", "method": "Plane-wave PAW DFT in our DFT code, at 0 K, without vibrations or spin–orbit coupling. The cell is a periodic bicrystal of 66 atoms, with two equivalent boundaries about 12 Å apart. r²SCAN relaxed its atoms (to 0.01 eV/Å, from a shaken start in place of the program's test for saddles) and its third vector, with the other two held at r²SCAN's bulk lattice. The boundary's energy is the bicrystal's excess over the perfect crystal, on the same k-points in the plane. The work of separation is the energy to part one boundary into two faces in the same repeat, so it has no plastic work and no larger reconstruction. The faces are as the cut leaves them, and may keep part of the boundary. r²SCAN relaxed the faces on a coarser mesh, and their energy is on the bicrystal's. The values in PBEsol and RPBE are single points on r²SCAN's structures, scaled evenly to each method's own bulk volume. The bicrystal's mesh has 96 k-points, a Gaussian smearing of 0.15 eV is extrapolated to none, and the smooth cutoff's middle is 510 eV in r²SCAN, 450 eV in PBEsol and 450 eV in RPBE. The search for lower electronic states was on for these energies.", "search": "Potentials only proposed the structures. 869 trials, many with annealing, varied the grains' slide and the boundary's number of atoms, in repeats of up to 2 coincidence cells, at the crystal's own composition. Most ran on the learned potential NEP89, and the learned potential PET-MAD ranked the best. The first two searches, which were independent, ended on the same energy. r²SCAN relaxed 5 candidates, and this is the lowest that ended soundly, or the simplest within 0.003 J/m² plus 0.7% of it. The cut is the weakest that the potential found among 57 flat and wavy ones, with the two weakest compared in r²SCAN.", "lab_check": "Our energies of conducting compounds' boundaries have no lab check, as we found no usable measurement.", "our_tests": "These are of samples from all our crystals. Of 62 boundaries searched again, about three times as long and from other seeds, 4 fell by 3 to 5% in energy and no other by over 1%. In 30, grains 1.7 times as thick changed the energy by 1.3% on average (at most 6.5%), and the excess volume by 0.03 Å (10% of its mean). Relaxing 13 again, with no symmetry and the program's own tolerances and test for saddles, left 12 within 0.5%, while one grain of the other transformed. On six, VASP's r²SCAN was within 3% of our DFT code's in the work of separation, and in the energy within 4%, or 0.003 J/m² for a twin of 0.02.", "doubts": ["Its work of separation is an upper bound, as a larger repeat or a further search may find a weaker cut.", "Some of these results are doubtful; see the notes after them."], "geometry": {"relation": "The upper grain is the lower one turned by 180° about the boundary's normal.", "disorientation_deg": 60.0, "lower_grain's_directions": {"x": "[1-10]", "y": "[11-1]"}, "r²SCAN_lattice_constants_A": [5.316, 5.316, 5.316], "in_series": ["symmetric tilt about [1-10], at 70.5° (the tilt angle, which is 0° on (001))", "symmetric tilt about [-111], at 60.0° (the tilt angle, which is 0° on (110))", "the misorientation of the (111) twin, on other planes through [1-10], at 90.0° (the plane's inclination to (111))"]}, "boundary_energy_J_m2": {"r²SCAN": 0.712, "PBEsol": 0.655, "RPBE": 0.57}, "work_of_separation_J_m2": {"r²SCAN": 3.52, "PBEsol": 3.69, "RPBE": 2.79}, "agreement": "The methods agree on the sign of the boundary's energy, and span 20% of r²SCAN's value. The methods agree on the sign of the work of separation, and span 26% of r²SCAN's value.", "r²SCAN_form": {"about": "A bond joins unlike atoms within 2.88 Å, so any between like atoms go uncounted. An atom is disturbed if its nearest shells, of twelve or more atoms, lie, as a root mean square, over a tenth of the shortest bond from their places in either grain. A hole's radius is the distance from its middle to the nearest nucleus. Counts are for one boundary.", "excess_volume_A3_per_A2": 0.14, "repeat_in_coincidence_cells": 1, "repeat's_area_A2": 34.6, "the_boundary's_plane_is": "no mirror or glide plane", "disturbed_atoms_per_nm2": 43.3, "net_bonds_missing_per_nm2": 2.9, "bonds_cut_in_separation_per_nm2": 20.2, "shortest_distances_A": {"bicrystal": {"Co–Co": 2.41, "Co–Si": 2.22, "Si–Si": 2.42}, "bulk": {"Co–Co": 3.76, "Co–Si": 2.3, "Si–Si": 2.66}}, "roomiest_hole's_radius_A": {"bicrystal": 2.33, "bulk": 2.3}}, "r²SCAN_sites": {"about": "The 12 most disturbed of the boundary's unlike sites, and then the bulk's.", "columns": ["element", "height_over_the_boundary_A", "in_each_repeat", "bonds", "shortest_bond_A", "mean_bond_A", "voronoi_volume_A3", "bader_charge_e"], "rows": [["Si", 0.0, 1, 3, 2.22, 2.29, 15.8, 0.36], ["Co", -0.14, 1, 8, 2.32, 2.38, 12.4, -0.75], ["Si", -0.15, 1, 5, 2.31, 2.35, 13.2, 0.39], ["Co", 1.15, 1, 7, 2.26, 2.29, 10.6, -0.97], ["Si", -1.38, 1, 3, 2.24, 2.26, 13.3, 0.33], ["Si", 0.97, 1, 4, 2.28, 2.4, 14.1, 0.47], ["Co", -1.19, 1, 8, 2.29, 2.38, 11.1, -0.78], ["Si", 1.17, 1, 4, 2.22, 2.3, 13.7, 0.48], ["Si", -1.28, 1, 4, 2.26, 2.36, 13.2, 0.47], ["Co", -2.23, 1, 8, 2.24, 2.31, 10.7, -1.07], ["Co", 2.0, 1, 8, 2.22, 2.32, 10.8, -1.05], ["Si", 2.09, 1, 4, 2.3, 2.35, 13.4, 0.5], ["Co", "bulk", null, 8, 2.3, 2.3, 10.6, -1.16], ["Si", "bulk", null, 4, 2.3, 2.3, 13.5, 0.58]]}, "r²SCAN_other_forms": [{"repeat_in_coincidence_cells": 1, "boundary_energy_J_m2": 0.854, "excess_volume_A3_per_A2": 0.06}, {"repeat_in_coincidence_cells": 2, "boundary_energy_J_m2": 0.857, "excess_volume_A3_per_A2": 0.12}], "r²SCAN_structure": {"about": "The relaxed bicrystal, in Cartesian Å. One boundary lies at z = 12.07, and the other at about 0.", "cell": [[3.759, 0.0, 0.0], [0.0, 9.207, 0.0], [0.0, 0.0, 24.144]], "atoms": ["Si 0.94 2.67 0.97", "Co 0.94 4.94 1.15", "Si 0.94 7.25 1.17", "Co 2.82 1.85 2.00", "Si 2.82 8.72 2.09", "Si 2.82 4.18 2.21", "Si 0.94 1.13 3.19", "Co 0.94 8.05 3.25", "Si 0.94 5.72 3.27", "Si 2.82 2.63 4.25", "Si 2.82 7.25 4.35", "Co 2.82 4.94 4.35", "Co 0.94 1.88 5.35", "Si 0.94 8.79 5.42", "Si 0.94 4.19 5.42", "Si 2.82 1.12 6.44", "Si 2.82 5.72 6.51", "Co 2.82 8.02 6.52", "Si 0.94 2.66 7.53", "Co 0.94 4.96 7.60", "Si 0.94 7.26 7.61", "Co 2.82 1.88 8.62", "Si 2.82 8.78 8.66", "Si 2.82 4.18 8.67", "Si 0.94 1.11 9.64", "Si 0.94 5.64 9.76", "Co 0.94 8.04 9.84", "Si 2.82 7.16 10.70", "Si 2.82 2.50 10.79", "Co 2.82 4.87 10.88", "Si 0.94 3.90 11.92", "Co 0.94 1.51 11.93", "Si 0.94 8.32 12.07", "Si 2.82 6.54 13.04", "Co 2.82 4.27 13.22", "Si 2.82 1.95 13.25", "Co 0.94 7.35 14.07", "Si 0.94 0.48 14.16", "Si 0.94 5.03 14.28", "Si 2.82 8.07 15.27", "Co 2.82 1.15 15.32", "Si 2.82 3.49 15.34", "Si 0.94 6.58 16.32", "Co 0.94 4.26 16.42", "Si 0.94 1.95 16.42", "Co 2.82 7.32 17.43", "Si 2.82 0.42 17.49", "Si 2.82 5.02 17.50", "Si 0.94 8.09 18.51", "Si 0.94 3.49 18.58", "Co 0.94 1.19 18.59", "Si 2.82 6.55 19.60", "Co 2.82 4.24 19.68", "Si 2.82 1.95 19.68", "Co 0.94 7.32 20.69", "Si 0.94 0.43 20.73", "Si 0.94 5.03 20.74", "Si 2.82 8.10 21.71", "Si 2.82 3.57 21.84", "Co 2.82 1.17 21.91", "Si 0.94 2.05 22.77", "Si 0.94 6.71 22.86", "Co 0.94 4.34 22.95", "Si 2.82 5.31 23.99", "Co 2.82 7.70 24.00", "Si 2.82 0.88 24.14"]}, "notes_on_the_results": {"doubts": ["So one of another composition may be lower."]}, "run_times": ["search for the boundary's low forms, on the learned potential NEP89 (in LAMMPS) and the learned potential PET-MAD, 2 runs: 484 to 504 s each on 16 vCPUs (AMD EPYC).", "r²SCAN relaxation of the bulk, in our DFT code (3 atoms): 19 s on 16 vCPUs (AMD EPYC).", "r²SCAN relaxation of one form of the boundary, with single points of it and of the perfect crystal, in our DFT code, 3 runs (66 to 72 atoms): 139 to 182 s each on 16 vCPUs (AMD EPYC).", "r²SCAN relaxation of one form of the boundary, with single points of it and of the perfect crystal, in our DFT code, 2 runs (132 atoms): 187 to 191 s each on 32 vCPUs (AMD EPYC).", "choice of the supercell (198 atoms): 2 s on 16 vCPUs (AMD EPYC).", "r²SCAN relaxation of the boundary's supercell, in our DFT code, 2 runs (198 atoms): 55 to 151 s each on 16 vCPUs (AMD EPYC).", "search for the weakest cut, on the learned potential PET-MAD (66 atoms): 68 s on 16 vCPUs (Intel Xeon).", "r²SCAN relaxation and single point of the cleaved cell, in our DFT code, 2 runs (66 atoms): 379 to 415 s each on 16 vCPUs (AMD EPYC).", "r²SCAN single points of the bicrystal and the perfect crystal, in our DFT code, 2 runs (66 to 72 atoms): 308 to 341 s each on 16 vCPUs (AMD EPYC).", "PBEsol relaxation of the bulk, in our DFT code (3 atoms): 15 s on 16 vCPUs (AMD EPYC).", "PBEsol single points of the bicrystal and the perfect crystal, in our DFT code (66 atoms): 140 s on 16 vCPUs (AMD EPYC).", "PBEsol single point of the cleaved cell, in our DFT code (66 atoms): 127 s on 16 vCPUs (AMD EPYC).", "RPBE relaxation of the bulk, in our DFT code (3 atoms): 15 s on 16 vCPUs (AMD EPYC).", "RPBE single points of the bicrystal and the perfect crystal, in our DFT code (66 atoms): 135 s on 16 vCPUs (AMD EPYC).", "RPBE single point of the cleaved cell, in our DFT code (66 atoms): 118 s on 16 vCPUs (AMD EPYC).", "r²SCAN single points of the bicrystal and the perfect crystal, in our DFT code (132 atoms): 393 s on 32 vCPUs (AMD EPYC)."]}